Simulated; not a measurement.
{"formula": "FrTlH", "space_group": "R-3m", "property": "plasma frequency and Fermi velocity", "method": {"name": "r²SCAN+rVV10", "program": "The DFT code and BoltzTraP2 26.3.1", "known_error": "In our tests on 28 metals, its plasma frequencies missed the measured ones by 13% in the median and were mostly too high, most of all in the magnets Fe and FeSn, at 1.7 and 2.6 times the measured."}, "notes": ["BoltzTraP2 interpolated the bands from 305 irreducible k-points. The sums over the Fermi surface are at 300 K, without spin–orbit coupling. The plasma frequency is Drude's, unscreened. All electrons are taken to have one mean free path λ, which isn't calculated. Correlations that make electrons heavier are left out.", "The remaining notes are on the crystal's structure and ground state.", "Nearly all the compounds of Fr from which the hull is built are copies of like elements' compounds, so a missing competing phase is likelier than usual.", "The ground state's two gaps alone don't show whether spin–orbit coupling has inverted the bands."], "caution": "Some of these results are doubtful; see the notes after them.", "values": {"plasma_frequency_eV": 0.49, "rms_fermi_velocity_1e5_m_per_s": 2.22, "resistivity_times_mean_free_path_1e-16_ohm_m2": 533, "lowest_plasma_frequency_eV": 0.12, "highest_plasma_frequency_eV": 0.59, "resistivity_times_mean_free_path_along_best_axis_1e-16_ohm_m2": 370, "resistivity_times_mean_free_path_along_worst_axis_1e-16_ohm_m2": null}, "structure": {"cell": {"a": 5.427, "c": 23.309}, "sites": [["Fr", "6c", 0, 0, 0.1025], ["Tl", "6c", 0, 0, 0.3273], ["H", "6c", 0, 0, 0.2412]], "relaxed_in": "r²SCAN+rVV10", "starting_structure": "a guess, made by putting other elements into another crystal's structure, with its cell estimated from like compounds, by learned potentials and a fit to DFT's volumes"}, "ground_state": {"method": "r²SCAN+rVV10", "program": "dft", "energy_above_hull_meV_per_atom": 0, "magnetic_order": "none"}, "notes_on_the_results": {"notes": ["The plasma frequency is 0.59 eV in the ab plane and 0.12 along c, with a root mean square of 0.49. On their own k-mesh, these sums have 0.061 states per eV and atom at the Fermi level.", "The resistivity times λ is 370 × 10⁻¹⁶ Ω m² in the ab plane and 4500 along c, with a harmonic mean of 533. A product of over 999 isn't given as a value, since it is only rough, and the k-mesh's noise can make it far too low.", "A plasma frequency under 0.2 eV may be mostly the k-mesh's noise.", "In this method it has few carriers, whose number rests on a slight overlap of the bands, so these figures are only rough.", "The remaining notes are on the crystal's structure and ground state.", "The ground state's bands, in r²SCAN+rVV10, touch or overlap only slightly, and that functional can close a real gap."]}, "run_times": {"this_property": ["r²SCAN+rVV10 single point with band energies (6 atoms, 256 k-points, bands at 48 k-points): 17 s on 4 vCPUs (Intel Xeon).", "r²SCAN+rVV10 single point with band energies, 4 runs (6 atoms, 256 k-points): from 10 s (bands at 132 k-points) to 20 s (bands at 305 k-points) on 16 vCPUs, summing to 56 s.", "BoltzTraP2, band interpolation and Boltzmann transport, 3 runs (6 atoms, 2 bands): from 2 s (48 irreducible k-points) to 2 s (305 irreducible k-points) on 4 vCPUs (AMD EPYC), summing to 6 s.", "Together these used 16 vCPU-minutes."]}}